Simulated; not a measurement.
{"series": "Adsorption of OHx on bare Cu₂O(111)", "what_changes": "the number of H", "about": "These values are gathered from the members' own records, and the series may have further members that aren't given here. A pair of members is compared in the methods that have both. The methods disagree on it if two put it in opposite orders, each by more than any stated margin, and it's otherwise too close to tell if one is within that margin. Signs are counted likewise. A percentage is null where the mean size is within the margin. Agreement between methods doesn't show that they're right.", "quantities": [{"quantity": "adsorption energy, in eV", "methods_and_checks": ["Plane-wave PAW DFT, with one adsorbate in a periodic slab's cell. A learned potential proposed the poses, r²SCAN+rVV10 relaxed the best, and the other functionals took its lowest structure, which they relaxed again on metals and left as it was elsewhere, so another form may be lower in them. Each value is for the lowest structure found in which the adsorbate stays whole, counted from the clean slab and the free adsorbate, and is negative for binding. A member that reacted in every start, or in effect in its lowest structure, is missing. Reactions weren't searched for and no barrier was calculated, so a member with no remark on a lower product may be only metastable too. Members can also differ in their cell, as each one's coverage shows, and unlike surfaces in their slab's thickness and in how fully they're ended."], "members": [{"member": "O", "note": "0.8 per nm²; O bonded to the surface's Cu at 1.79 Å, with 1 Cu–O bond of the slab opened; counted from a metastable form of the clean slab; on a denser k-mesh than usual; this state may have a partly filled band, so its energy may depend more than usual on the coverage; its class is unchecked against measurements; its own record has a doubt", "r²SCAN+rVV10": -4.17, "rev-vdW-DF2": -4.27, "RPBE-D3": -3.8}, {"member": "OH", "note": "0.8 per nm²; O bonded to the surface's Cu at 1.83 Å; counted from a metastable form of the clean slab; its class is unchecked against measurements; its own record has a doubt", "r²SCAN+rVV10": -3.2, "rev-vdW-DF2": -3.14, "RPBE-D3": -2.89, "HSE06-D3": -2.93}, {"member": "H2O", "note": "0.8 per nm²; O bonded to the surface's Cu at 1.94 Å, hydrogen-bonded; counted from another form of the clean slab, 0.12 eV below its first in r²SCAN+rVV10", "r²SCAN+rVV10": -1.04, "rev-vdW-DF2": -0.91, "RPBE-D3": -0.92, "HSE06-D3": -1.07, "ωB97M-V": -1.21}], "agreement": {"margin": 0.05, "all methods": {"on_each_member's_sign": {"agree": 3, "disagree": 0}, "on_each_pair's_order": {"agree": 3, "disagree": 0}}, "rev-vdW-DF2 against r²SCAN+rVV10": {"on_each_member's_sign": {"agree": 3, "disagree": 0}, "on_each_pair's_order": {"agree": 3, "disagree": 0}, "mean_difference": 0.03, "mean_absolute_difference_as_percent_of_the_mean_size": 3.4, "mean_absolute_difference_in_changes_between_members_as_percent_of_their_mean_size": 7.3}, "RPBE-D3 against r²SCAN+rVV10": {"on_each_member's_sign": {"agree": 3, "disagree": 0}, "on_each_pair's_order": {"agree": 3, "disagree": 0}, "mean_difference": 0.267, "mean_absolute_difference_as_percent_of_the_mean_size": 9.5, "mean_absolute_difference_in_changes_between_members_as_percent_of_their_mean_size": 8.0}, "HSE06-D3 against r²SCAN+rVV10": {"on_each_member's_sign": {"agree": 2, "disagree": 0}, "on_each_pair's_order": {"agree": 1, "disagree": 0}, "mean_difference": 0.12, "mean_absolute_difference_as_percent_of_the_mean_size": 7.1, "mean_absolute_difference_in_changes_between_members_as_percent_of_their_mean_size": 13.9}}}]}